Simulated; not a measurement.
{"formula": "Mg4PdAg", "space_group": "F-43m", "property": "Bader charges", "method": {"name": "r²SCAN, with Bader's analysis of the density", "program": "our DFT code", "known_error": "In our tests on over 100 crystals, our DFT code's and VASP's mean charges of an element differed by 0.01 e in the median, and by about 0.3 e at most, in perchlorates, where our DFT code's match a calculation with all the electrons."}, "notes": ["Sites are numbered by element in the order of the structure's list, and are given only where an element's atoms differ by 0.05 e or more.", "A Bader charge is not an oxidation state: in a salt it's usually smaller, and in an alloy it also counts how the atoms share the space.", "Our own script averages the atoms' charges, and gives any maximum of the density on a bond between two like atoms of a non-metal or metalloid to those atoms.", "Electrons between the atoms, as in an electride, count as an atom's unless the density has a maximum there."], "structure": {"cell": {"a": 12.218}, "sites": [["Mg", "16e", 0.1178, 0.1178, 0.1178], ["Mg", "24f", 0.3044, 0, 0], ["Mg", "24g", 0.5618, 0.25, 0.25], ["Pd", "16e", 0.9059, 0.9059, 0.9059], ["Ag", "16e", 0.3374, 0.3374, 0.3374]], "relaxed_in": "r²SCAN", "starting_structure": "a guess, made by putting other elements into another crystal's structure, and relaxing or resizing it with learned potentials"}, "values": {"mean_charges_e": {"Mg": 1.42, "Pd": -3.26, "Ag": -2.42}, "charges_of_unlike_sites_e": {"Mg1": 1.52, "Mg2": 1.36, "Mg3": 1.41}, "mean_basin_volumes_Å3": {"Mg": 8.0, "Pd": 42.8, "Ag": 39.0}}, "ground_state": {"method": "r²SCAN", "program": "our DFT code", "energy_above_hull_meV_per_atom": 0, "magnetic_order": "none"}, "run_times": {"this_property": ["Our DFT code, r²SCAN single point with Bader charges (24 atoms, 6×6×6 k-mesh): 2.1 min on 4 vCPUs (Intel Xeon)."]}}